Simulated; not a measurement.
{"series": "Adsorption of compounds of Ti on Si(100)-(2×1), with one OH and one H on each dimer, and every OH on the same side of the row", "what_changes": "the ligands", "about": "These values are gathered from the members' own records, and the series may have further members that aren't given here. A pair of members is compared in the methods that have both. The methods disagree on it if two put it in opposite orders, each by more than any stated margin, and it's otherwise too close to tell if one is within that margin. Signs are counted likewise. A percentage is null where the mean size is within the margin. Agreement between methods doesn't show that they're right.", "quantities": [{"quantity": "adsorption energy, in eV", "methods_and_checks": ["Plane-wave PAW DFT, with one adsorbate in a periodic slab's cell. A learned potential proposed the poses, r²SCAN+rVV10 relaxed the best, and the other functionals took its lowest structure, which they relaxed again on metals and left as it was elsewhere, so another form may be lower in them. Each value is for the lowest structure found in which the adsorbate stays whole, counted from the clean slab and the free adsorbate, and is negative for binding. A member that reacted in every start, or in effect in its lowest structure, is missing. Reactions weren't searched for and no barrier was calculated, so a member with no remark on a lower product may be only metastable too. Members can also differ in their cell, as each one's coverage shows, and unlike surfaces in their slab's thickness and in how fully they're ended."], "members": [{"member": "TiBr4", "note": "0.8 per nm²; Ti bonded to the surface's O at 2.17 Å, hydrogen-bonded; counted from a metastable form of the clean slab; its class is unchecked against measurements", "r²SCAN+rVV10": -0.86, "rev-vdW-DF2": -0.74, "RPBE-D3": -0.71, "HSE06-D3": -1.06, "ωB97M-V": -0.99}, {"member": "TiI4", "note": "0.8 per nm²; Ti bonded to the surface's O at 2.20 Å, hydrogen-bonded; counted from a metastable form of the clean slab; its class is unchecked against measurements", "r²SCAN+rVV10": -0.78, "rev-vdW-DF2": -0.68, "RPBE-D3": -0.66, "HSE06-D3": -1.13, "ωB97M-V": -0.99}, {"member": "Ti(OMe)4", "note": "0.8 per nm²; Ti bonded to the surface's O at 2.30 Å, hydrogen-bonded; counted from a metastable form of the clean slab; counted from the monomer, though its vapour can be largely dimers; the search also met a lower product of a reaction, at -1.12 eV in r²SCAN+rVV10; its class is unchecked against measurements", "r²SCAN+rVV10": -1.06, "rev-vdW-DF2": -0.91, "RPBE-D3": -0.83, "HSE06-D3": -1.04, "ωB97M-V": -1.08}, {"member": "Ti(NMe2)4", "note": "0.8 per nm²; hydrogen-bonded; counted from a metastable form of the clean slab; its class is unchecked against measurements", "r²SCAN+rVV10": -0.96, "rev-vdW-DF2": -0.85, "RPBE-D3": -0.85, "HSE06-D3": -0.97, "ωB97M-V": -0.94}], "agreement": {"margin": 0.05, "all methods": {"on_each_member's_sign": {"agree": 4, "disagree": 0}, "on_each_pair's_order": {"agree": 0, "disagree": 4, "too_close_to_tell": 2}}, "rev-vdW-DF2 against r²SCAN+rVV10": {"on_each_member's_sign": {"agree": 4, "disagree": 0}, "on_each_pair's_order": {"agree": 6, "disagree": 0}, "mean_difference": 0.12, "mean_absolute_difference_as_percent_of_the_mean_size": 13.1, "mean_absolute_difference_in_changes_between_members_as_percent_of_their_mean_size": 17.0}, "RPBE-D3 against r²SCAN+rVV10": {"on_each_member's_sign": {"agree": 4, "disagree": 0}, "on_each_pair's_order": {"agree": 4, "disagree": 0, "too_close_to_tell": 2}, "mean_difference": 0.153, "mean_absolute_difference_as_percent_of_the_mean_size": 16.7, "mean_absolute_difference_in_changes_between_members_as_percent_of_their_mean_size": 41.5}, "HSE06-D3 against r²SCAN+rVV10": {"on_each_member's_sign": {"agree": 4, "disagree": 0}, "on_each_pair's_order": {"agree": 1, "disagree": 4, "too_close_to_tell": 1}, "mean_difference": -0.135, "mean_absolute_difference_as_percent_of_the_mean_size": 15.8, "mean_absolute_difference_in_changes_between_members_as_percent_of_their_mean_size": 138.3}, "ωB97M-V against r²SCAN+rVV10": {"on_each_member's_sign": {"agree": 4, "disagree": 0}, "on_each_pair's_order": {"agree": 3, "disagree": 0, "too_close_to_tell": 3}, "mean_difference": -0.085, "mean_absolute_difference_as_percent_of_the_mean_size": 10.4, "mean_absolute_difference_in_changes_between_members_as_percent_of_their_mean_size": 85.1}}}]}